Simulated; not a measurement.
{"subject": "a clean grain boundary", "material": "TiN (rock salt)", "boundary": "Σ21 (4-21)[11-2] symmetric tilt boundary", "method": "Plane-wave PAW DFT in our DFT code, at 0 K, without vibrations or spin–orbit coupling. The cell is a periodic bicrystal of 104 atoms, with two equivalent boundaries about 13 Å apart. r²SCAN relaxed its atoms (to 0.01 eV/Å, from a shaken start in place of the program's test for saddles) and its third vector, with the other two held at r²SCAN's bulk lattice. The boundary's energy is the bicrystal's excess over the perfect crystal, on the same k-points in the plane. The work of separation is the energy to part one boundary into two faces in the same repeat, so it has no plastic work and no larger reconstruction. The faces are as the cut leaves them, and may keep part of the boundary. r²SCAN relaxed the faces on a coarser mesh, and their energy is on the bicrystal's. The values in PBEsol and RPBE are single points on r²SCAN's structures, scaled evenly to each method's own bulk volume. The bicrystal's mesh has 84 k-points, a Gaussian smearing of 0.15 eV is extrapolated to none, and the smooth cutoff's middle is 510 eV in r²SCAN, 480 eV in PBEsol and 480 eV in RPBE. The search for lower electronic states was on for these energies.", "search": "Potentials only proposed the structures. 414 trials, many with annealing, varied the grains' slide and the boundary's number of atoms, in repeats of up to 2 coincidence cells, at the crystal's own composition. Most ran on the learned potential NEP89, and the learned potential PET-MAD ranked the best. The first two searches, which were independent, ended on the same energy. r²SCAN relaxed 5 candidates, and this is the lowest that ended soundly, or the simplest within 0.003 J/m² plus 0.7% of it. The cut is the weakest that the potential found among 82 flat and wavy ones, with the two weakest compared in r²SCAN.", "lab_check": "Our energies of conducting compounds' boundaries have no lab check, as we found no usable measurement.", "our_tests": "These are of samples from all our crystals. Of 62 boundaries searched again, about three times as long and from other seeds, 4 fell by 3 to 5% in energy and no other by over 1%. In 30, grains 1.7 times as thick changed the energy by 1.3% on average (at most 6.5%), and the excess volume by 0.03 Å (10% of its mean). Relaxing 13 again, with no symmetry and the program's own tolerances and test for saddles, left 12 within 0.5%, while one grain of the other transformed. On six, VASP's r²SCAN was within 3% of our DFT code's in the work of separation, and in the energy within 4%, or 0.003 J/m² for a twin of 0.02.", "doubts": ["Its work of separation is an upper bound, as a larger repeat or a further search may find a weaker cut."], "geometry": {"relation": "The upper grain is the lower one turned by 180° about the boundary's normal.", "disorientation_deg": 44.4, "lower_grain's_directions": {"x": "[11-2]", "y": "[132]"}, "r²SCAN_lattice_constants_A": [4.232, 4.232, 4.232], "in_series": ["symmetric tilt about [11-2], at 44.4° (the tilt angle, which is 0° on (1-10))"]}, "boundary_energy_J_m2": {"r²SCAN": 2.403, "PBEsol": 2.569, "RPBE": 2.02}, "work_of_separation_J_m2": {"r²SCAN": 2.84, "PBEsol": 2.96, "RPBE": 2.11}, "agreement": "The methods agree on the sign of the boundary's energy, and span 23% of r²SCAN's value. The methods agree on the sign of the work of separation, and span 30% of r²SCAN's value.", "r²SCAN_plain_faces": {"about": "r²SCAN relaxed the perfect crystal's slab, 14 Å thick or more and in its smallest repeat, at the flat cut on this plane that the potential found weakest. Where the grains' planes differ, it's the mean of their two slabs. The work to those faces is the work of that cleaving less the boundary's energy.", "work_of_cleaving_the_perfect_crystal_J_m2": 5.27, "work_of_separation_to_those_faces_J_m2": 2.87}, "r²SCAN_form": {"about": "A bond joins unlike atoms within 2.64 Å, so any between like atoms go uncounted. An atom is disturbed if its nearest shells, of twelve or more atoms, lie, as a root mean square, over a tenth of the shortest bond from their places in either grain. A hole's radius is the distance from its middle to the nearest nucleus. Counts are for one boundary.", "excess_volume_A3_per_A2": 0.6, "repeat_in_coincidence_cells": 1, "repeat's_area_A2": 41.0, "the_boundary's_plane_is": "a glide plane", "disturbed_atoms_per_nm2": 58.5, "net_bonds_missing_per_nm2": 24.4, "bonds_cut_in_separation_per_nm2": 9.7, "shortest_distances_A": {"bicrystal": {"N–N": 2.73, "N–Ti": 1.96, "Ti–Ti": 2.81}, "bulk": {"N–N": 2.99, "N–Ti": 2.12, "Ti–Ti": 2.99}}, "roomiest_hole's_radius_A": {"bicrystal": 2.01, "bulk": 1.83}}, "r²SCAN_sites": {"about": "The 12 most disturbed of the boundary's unlike sites, and then the bulk's.", "columns": ["element", "height_over_the_boundary_A", "in_each_repeat", "bonds", "shortest_bond_A", "mean_bond_A", "voronoi_volume_A3", "bader_charge_e"], "rows": [["N", 0.68, 2, 4, 1.96, 1.99, 11.2, -1.58], ["Ti", 0.69, 2, 4, 1.98, 2.04, 11.7, 1.49], ["N", 0.9, 2, 5, 1.98, 2.11, 11.2, -1.79], ["Ti", 0.81, 2, 5, 1.96, 2.1, 10.8, 1.86], ["Ti", 1.46, 2, 5, 2.0, 2.09, 10.6, 1.89], ["N", 1.44, 2, 5, 2.01, 2.09, 10.7, -1.82], ["Ti", 2.06, 2, 5, 2.02, 2.1, 10.9, 1.5], ["N", 1.98, 2, 5, 2.03, 2.08, 10.6, -1.66], ["Ti", 2.32, 2, 6, 2.01, 2.1, 9.2, 1.91], ["N", 2.35, 2, 6, 2.02, 2.11, 9.4, -1.86], ["Ti", 2.75, 2, 6, 2.04, 2.13, 9.7, 1.84], ["N", 2.84, 2, 6, 2.02, 2.13, 9.7, -1.81], ["Ti", "bulk", null, 6, 2.12, 2.12, 9.5, 1.83], ["N", "bulk", null, 6, 2.12, 2.12, 9.5, -1.83]]}, "r²SCAN_other_forms": [{"repeat_in_coincidence_cells": 1, "boundary_energy_J_m2": 2.559, "excess_volume_A3_per_A2": 0.61}, {"repeat_in_coincidence_cells": 1, "boundary_energy_J_m2": 2.751, "excess_volume_A3_per_A2": 1.0}], "r²SCAN_structure": {"about": "The relaxed bicrystal, in Cartesian Å. One boundary lies at z = 12.60, and the other at about 0.", "cell": [[5.183, 0.0, 0.0], [0.0, 7.918, 0.0], [0.0, 0.0, 25.209]], "atoms": ["N 0.74 3.69 0.68", "Ti 3.31 7.61 0.69", "Ti 4.17 4.64 0.81", "N 1.66 0.77 0.90", "N 2.57 5.90 1.44", "Ti 0.07 1.98 1.46", "N 3.48 3.13 1.98", "Ti 0.87 7.00 2.06", "Ti 1.74 4.27 2.32", "N 4.30 0.28 2.35", "Ti 2.59 1.47 2.75", "N 5.17 5.36 2.84", "N 0.86 2.53 3.26", "Ti 3.48 6.50 3.32", "Ti 4.36 3.73 3.76", "N 1.73 7.65 3.77", "Ti 5.14 0.84 4.19", "N 2.59 4.80 4.23", "N 3.45 1.98 4.67", "Ti 0.86 5.92 4.72", "Ti 1.73 3.08 5.14", "N 4.32 7.06 5.17", "Ti 2.57 0.25 5.61", "N 0.01 4.24 5.63", "N 0.86 1.41 6.05", "Ti 3.44 5.36 6.07", "Ti 4.33 2.55 6.54", "N 1.74 6.51 6.56", "N 2.58 3.68 6.97", "Ti 0.02 7.67 7.00", "N 3.45 0.85 7.43", "Ti 0.86 4.84 7.46", "Ti 1.73 2.00 7.88", "N 4.32 5.94 7.94", "N 0.00 3.12 8.37", "Ti 2.64 7.08 8.41", "N 0.86 0.27 8.83", "Ti 3.42 4.19 8.84", "Ti 4.29 1.41 9.28", "N 1.74 5.38 9.34", "N 2.60 2.56 9.77", "Ti 5.18 6.45 9.85", "N 3.48 7.64 10.25", "Ti 0.85 3.65 10.28", "Ti 1.72 0.92 10.55", "N 4.29 4.79 10.62", "Ti 2.52 5.94 11.15", "N 0.02 2.02 11.17", "N 0.93 7.14 11.70", "Ti 3.61 3.28 11.79", "Ti 4.47 0.31 11.92", "N 1.85 4.23 11.92", "N 4.44 4.23 13.29", "Ti 1.87 0.31 13.29", "Ti 1.02 3.28 13.42", "N 3.52 7.14 13.50", "N 2.61 2.02 14.04", "Ti 5.11 5.94 14.06", "N 1.70 4.79 14.59", "Ti 4.31 0.92 14.66", "Ti 3.44 3.65 14.93", "N 0.88 7.64 14.96", "Ti 2.59 6.45 15.36", "N 0.01 2.56 15.44", "N 4.33 5.38 15.87", "Ti 1.70 1.41 15.93", "Ti 0.82 4.19 16.37", "N 3.46 0.27 16.38", "Ti 0.04 7.08 16.80", "N 2.59 3.12 16.84", "N 1.73 5.94 17.27", "Ti 4.32 2.00 17.32", "Ti 3.45 4.84 17.75", "N 0.86 0.85 17.77", "Ti 2.61 7.67 18.21", "N 5.18 3.68 18.24", "N 4.33 6.51 18.65", "Ti 1.74 2.55 18.67", "Ti 0.85 5.36 19.14", "N 3.45 1.41 19.16", "N 2.60 4.24 19.58", "Ti 5.16 0.25 19.60", "N 1.73 7.06 20.04", "Ti 4.33 3.08 20.06", "Ti 3.45 5.92 20.49", "N 0.86 1.98 20.54", "N 5.18 4.80 20.98", "Ti 2.55 0.84 21.02", "N 4.32 7.65 21.44", "Ti 1.77 3.73 21.45", "Ti 0.89 6.50 21.89", "N 3.45 2.53 21.95", "N 2.58 5.36 22.37", "Ti 0.00 1.47 22.45", "N 1.71 0.28 22.86", "Ti 4.34 4.27 22.88", "Ti 3.46 7.00 23.15", "N 0.89 3.13 23.23", "Ti 2.67 1.98 23.75", "N 5.17 5.90 23.77", "N 4.25 0.77 24.31", "Ti 1.58 4.64 24.39", "Ti 0.72 7.61 24.52", "N 3.33 3.69 24.53"]}, "notes_on_the_results": {"doubts": ["In r²SCAN, PBEsol and RPBE the cleaved cell is spin-polarised."]}, "run_times": ["search for the boundary's low forms, on the learned potential NEP89 (in LAMMPS) and the learned potential PET-MAD, 2 runs: 440 to 710 s each on 16 vCPUs (AMD EPYC).", "r²SCAN relaxation of the bulk, in our DFT code (2 atoms): 16 s on 16 vCPUs (AMD EPYC).", "r²SCAN relaxation of one form of the boundary, with single points of it and of the perfect crystal, in our DFT code, 4 runs (104 atoms): 307 to 1,063 s each on 16 vCPUs (AMD EPYC, Intel Xeon, Intel Xeon 6975P-C).", "r²SCAN relaxation of one form of the boundary, with single points of it and of the perfect crystal, in our DFT code (208 atoms): 1,006 s on 32 vCPUs (AMD EPYC 9755).", "r²SCAN single points of the bicrystal and the perfect crystal, in our DFT code, 3 runs (104 atoms): 407 to 764 s each on 32 vCPUs (AMD EPYC, Intel Xeon).", "search for the weakest cut, on the learned potential PET-MAD (104 atoms): 79 s on 16 vCPUs (AMD EPYC).", "r²SCAN relaxation and single point of the cleaved cell, in our DFT code, 2 runs (104 atoms): 1,845 to 4,194 s each on 32 vCPUs (AMD EPYC).", "PBEsol relaxation of the bulk, in our DFT code (2 atoms): 14 s on 16 vCPUs (AMD EPYC).", "PBEsol single points of the bicrystal and the perfect crystal, in our DFT code (104 atoms): 756 s on 16 vCPUs (Intel Xeon).", "PBEsol single point of the cleaved cell, in our DFT code (104 atoms): 903 s on 32 vCPUs (Intel Xeon).", "RPBE relaxation of the bulk, in our DFT code (2 atoms): 17 s on 16 vCPUs (AMD EPYC).", "RPBE single points of the bicrystal and the perfect crystal, in our DFT code (104 atoms): 447 s on 16 vCPUs (Intel Xeon).", "RPBE single point of the cleaved cell, in our DFT code (104 atoms): 959 s on 32 vCPUs (AMD EPYC 9755).", "search for the perfect crystal's weakest flat cut, on the learned potential PET-MAD (62 atoms): 24 s on 8 vCPUs (AMD EPYC).", "r²SCAN relaxation and single point of the cleaved cell, in our DFT code (62 atoms): 1,043 s on 16 vCPUs (AMD EPYC)."]}